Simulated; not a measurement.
{"what": "One O atom of 5 eV hits bare monoclinic HfO₂(-111), along the normal, as an ion from a plasma would", "aimed_at": "a point 0.1 Å from the highest Hf atom", "series": "Other records change one of the energy, the projectile, the angle, the aim and the surface.", "method": "Born–Oppenheimer dynamics on r²SCAN forces from plane-wave PAW DFT in VASP, at a cutoff of 400 eV, with the PAW files O_GW_new and Hf_sv_GW, the Γ point, Gaussian smearing of 0.08 eV and no dipole correction. Our script moved the atoms by velocity Verlet, with a varying time step. The slab was relaxed in r²SCAN, to forces of 0.03 eV/Å, and starts at rest, with no thermal or zero-point motion. The O arrives as a neutral atom with 5 eV far from the surface, and stands for an ion that has been neutralised on its way in. It starts spin-polarised, and the total spin is free to change. A lower spin is tried as it nears an atom, and is taken once it's the lower state, with the difference going into the projectile's motion. The atoms at the slab's back are on weak springs, with friction and a mass of at least 16 daltons, so that they take up the shock as a deep solid would. Atoms over 4.6 Å to the side of the first contact have a weaker friction, which takes up what would have spread sideways, unless the projectile has touched them or they're off their sites. Spin-polarised states are tried as atoms come loose. They're also tried every 70 steps while a bond is broken. If a trial's state is lower, and the atom or group that gains the moment is loose, that gets the difference back as motion, having been pulled back by too high a state. Otherwise the difference is lost. Whatever comes clear of the slab is taken out of the cell, and its energy is corrected for the rest of its way by calculating it and the slab apart. The run ends 60 fs after the last atom had 1 eV or was on its way out, or at a limit of time or steps. It goes on for up to 510 fs after the hardest collision while a halogen, or a projectile heavier than He, is driven in and most of the energy is potential, since it may then rebound. If a bond has changed, an atom other than H is over 2 Å from its place, or the slab has gained or lost an atom, it's then relaxed with its back held, which is a sudden quench.", "surface": "The slab was cut from the bulk crystal, with 3 trilayers, of which the lowest is held. Its back is bare and relaxed. For this impact it was thickened by 3.2 Å of its crystal. The cell is Hf₄₈O₉₆, over 131 Å², and 12.0 Å thick. Here only 27 atoms count as its back, and the rest are free.", "known_errors": "This is one trajectory, and no yield or mean. The first collision changes smoothly with the aim and the energy, but what leaves and what damage stays can change wholly with a shift of a few tenths of an Å, as a real surface's vibrations would bring. The surface is undamaged, where one under a plasma is soon disordered. The electrons stay in their ground state, so an ion's neutralisation energy and any heating of the electrons are left out. Along the part of its path that lies no more than 1 Å outside the slab, Lindhard and Scharff's formula puts the projectile's loss to them at 0.2 eV (4% of its energy), which is only a rough guide for so slow an atom, and ignores the slab's gap, which should lessen it. A real atom needs spin–orbit coupling to change its total spin, and so may well keep it through a collision in which this one loses it. The usual cells' sizes and frictions were tested with the learned potential NEP89 and a ZBL repulsion, on 780 impacts of Ar at 25 to 75 eV on 13 surfaces, against cells of about 800 to 1,500 atoms, which for the amorphous ones were wider but no deeper. The projectile's fate was the same in 97%, and the energy that it kept differed by a mean 0.4% of the impact's. Where either cell lost an atom off its top, both lost as many in about 70%. The counts of broken bonds differed by 28% of their mean. This sort of impact hasn't been checked against measurements.", "doubts": ["Some of these results are doubtful; see the notes after them."], "depths": "Depths count down from the host's top, which is the highest atom of its own elements in the slab at rest, outside any loose molecule, and are negative above that. Bonds are judged by distance.", "first_atoms_near_the_line_of_flight_in_r²SCAN": [{"atom": "O", "depth_Å": 0.0, "off_the_line_by_Å": 1.69, "bonded_to": "2 Hf", "its_shortest_bond_Å": 1.97, "Bader_charge_e": -1.19}, {"atom": "Hf", "depth_Å": 0.9, "off_the_line_by_Å": 0.1, "bonded_to": "6 O", "its_shortest_bond_Å": 1.97, "Bader_charge_e": 2.62}, {"atom": "O", "depth_Å": 2.5, "off_the_line_by_Å": 1.15, "bonded_to": "3 Hf", "its_shortest_bond_Å": 2.0, "Bader_charge_e": -1.28}, {"atom": "O", "depth_Å": 2.18, "off_the_line_by_Å": 1.94, "bonded_to": "4 Hf", "its_shortest_bond_Å": 2.11, "Bader_charge_e": -1.36}], "outcome_in_r²SCAN": "The O is reflected, and keeps 1.84 eV (36.7% of its energy). Nothing else leaves within 179 fs. No bond is left broken or new.", "the_trajectory_in_r²SCAN": {"fs": 179, "steps": 98, "the_projectile's_greatest_depth_Å": -0.61, "its_closest_approaches_Å": {"Hf": 1.53, "O": 1.4}, "falls_to_a_lower_electronic_state": ["0.01 eV at 29 fs, to a lower spin, of which 0.01 went back into motion", "0.28 eV at 71 fs, of which 0.28 went back into motion"], "what_came_clear": [{"what": "O", "through": "the top", "clear_after_fs": 99, "kinetic_energy_far_away_eV": 1.84, "degrees_from_the_normal": 57, "turned_by_degrees": 123, "cost_of_the_rest_of_its_way_when_taken_out_eV": 0.04}], "greatest_kinetic_energy_of_one_of_the_slab's_atoms_eV": {"O": {"in_the_trajectory": 1.3, "from_a_head-on_collision_of_two_free_atoms": 5.0}, "Hf": {"in_the_trajectory": 1.58, "from_a_head-on_collision_of_two_free_atoms": 1.51}}, "where_the_energy_is_at_the_end_eV": {"the_motion_of_all_that_left": 1.84, "the_motion_of_all_that_stayed": 1.83, "potential_energy": 1.42, "taken_up_by_friction": 0.14, "lost_in_changes_of_electronic_state": 0.0, "lost_by_the_total's_error": -0.23}, "some_steps": {"columns": ["fs", "the projectile's depth, Å", "its kinetic energy, eV", "its nearest atom, Å", "the slab's kinetic energy, eV", "the potential energy, eV"], "rows": [[1.2, -3.16, 5.05, "O 3.58", 0.0, -0.05], [9.2, -2.53, 5.15, "O 3.04", 0.0, -0.16], [17.1, -1.9, 5.46, "O 2.54", 0.01, -0.47], [24.7, -1.27, 5.87, "O 2.10", 0.03, -0.93], [34.5, -0.62, 0.45, "Hf 1.53", 0.64, 3.96], [45.4, -1.07, 4.2, "O 1.51", 2.06, -1.26], [55.0, -1.54, 2.8, "O 1.41", 1.24, 0.99], [66.8, -1.97, 1.85, "O 1.70", 1.01, 2.18], [80.0, -2.33, 1.98, "O 2.37", 1.86, 1.22], [93.0, -2.69, 1.89, "O 3.30", 1.14, 2.04], [135.8, null, null, null, 1.16, 2.08], [176.5, null, null, null, 1.9, 1.34]]}}, "the_hardest_collision": {"about": "The step with the greatest force on the projectile, before anything had left. Its potential energy counts from the slab at rest and the projectile far away, and is a single point in each method on r²SCAN's structures.", "fs": 34.5, "depth_Å": -0.62, "nearest_atom": "Hf", "distance_Å": 1.53, "r²SCAN_force_eV_per_Å": 29.4, "the_projectile's_kinetic_energy_eV": 0.45, "potential_energy_eV": {"r²SCAN": 3.96, "r²SCAN+rVV10": 3.87, "PBEsol": 3.09, "RPBE": 4.19}, "the_methods'_spread": "1.10 eV, which is 22% of the impact's energy", "potential_energy_in_tests_eV": {"r²SCAN with more k-points": 3.96}}, "tests": [{"test": "The whole impact again in PBEsol, on the slab relaxed in that at the same lattice", "outcome": "The O is reflected, and keeps 1.64 eV (32.7% of its energy). Nothing else leaves within 185 fs. No bond is left broken or new.", "the_projectile's_greatest_depth_Å": -0.59, "the_fastest_recoil_eV": 1.73}, {"test": "The whole impact again in RPBE, on the slab relaxed in that at the same lattice", "outcome": "The O is reflected, and keeps 1.55 eV (31.0% of its energy). Nothing else leaves within 248 fs. No bond is left broken or new.", "the_projectile's_greatest_depth_Å": -0.6, "the_fastest_recoil_eV": 1.49}], "starting_structure": {"about": "36 atoms at and beneath the first contact, relaxed in r²SCAN. All places are in Cartesian Å, with x and y from the aim, and z from the host's top. The line of flight crosses x = y = 0 at z = -0.90.", "cell": [[11.87, 0.0, 0.0], [-4.945, 11.033, 0.0], [0.0, 0.0, 26.0]], "r²SCAN_gap_on_these_k-points_eV": 4.42, "atoms": ["O 1.43 -0.90 0.00", "O -4.18 2.77 0.00", "O -1.24 1.86 -0.44", "O 4.37 -1.82 -0.44", "O -1.31 -1.90 -0.56", "O 4.96 1.78 -0.56", "Hf -0.09 -0.03 -0.90", "O 1.19 1.65 -0.96", "O 1.32 -3.39 -1.17", "O -4.29 0.29 -1.17", "O 1.98 3.97 -1.17", "Hf -0.04 3.39 -1.18", "Hf -0.70 -3.96 -1.18", "Hf 2.52 -1.72 -1.43", "Hf -3.09 1.96 -1.43", "Hf -3.16 -1.50 -1.48", "Hf 3.10 2.18 -1.48", "O 3.52 0.17 -1.97", "O -2.08 3.85 -1.97", "O -2.74 -3.51 -1.97", "O -1.94 0.07 -2.18", "O 3.67 -3.60 -2.18", "O 0.83 -0.79 -2.50", "O 0.01 3.03 -3.14", "O -0.65 -4.32 -3.14", "O 2.71 2.11 -3.54", "O -3.55 -1.57 -3.54", "O 2.85 -1.68 -3.76", "O -2.75 2.00 -3.76", "Hf 3.87 0.24 -4.08", "O -1.13 -1.82 -4.22", "Hf -2.24 0.02 -4.30", "Hf 0.82 -1.23 -4.49", "O -0.31 0.59 -4.62", "Hf 0.96 2.17 -4.77", "O 2.11 0.34 -5.28"]}, "notes_on_the_results": {"doubts": ["The total energy rose by up to 0.23 eV (5% of the impact's energy)."]}, "run_times": ["r²SCAN relaxation in VASP (144 atoms): 2,528 s on 32 vCPUs (Intel Xeon).", "single points of a free atom or molecule in VASP, in several spin states (r²SCAN) (1 atoms): 85 s on 16 vCPUs (AMD EPYC).", "a leg of a r²SCAN trajectory in VASP, 4 runs (145 atoms): 2,445 to 7,701 s each on 32 vCPUs (AMD EPYC).", "single points in VASP (r²SCAN, r²SCAN+rVV10, PBEsol, RPBE), 2 runs (144 to 145 atoms): 542 to 798 s each on 32 vCPUs (AMD EPYC, Intel Xeon).", "single points of a free atom or molecule in VASP, in several spin states (r²SCAN, r²SCAN+rVV10, PBEsol, RPBE) (1 atoms): 234 s on 16 vCPUs (AMD EPYC).", "r²SCAN single point in VASP, with Bader's charges by critic2 (144 atoms): 340 s on 32 vCPUs (Intel Xeon).", "PBEsol relaxation in VASP (144 atoms): 1,240 s on 32 vCPUs (AMD EPYC).", "single points of a free atom or molecule in VASP, in several spin states (PBEsol) (1 atoms): 18 s on 16 vCPUs (AMD EPYC).", "a leg of a PBEsol trajectory in VASP, 3 runs (145 atoms): 1,092 to 7,335 s each on 32 vCPUs (AMD EPYC, Intel Xeon).", "RPBE relaxation in VASP (144 atoms): 2,009 s on 32 vCPUs (AMD EPYC).", "single points of a free atom or molecule in VASP, in several spin states (RPBE) (1 atoms): 15 s on 16 vCPUs (AMD EPYC).", "a leg of a RPBE trajectory in VASP, 3 runs (145 atoms): 2,275 to 7,290 s each on 32 vCPUs (AMD EPYC, Intel Xeon).", "single point in VASP (r²SCAN), 2 runs (144 to 145 atoms): 774 to 1,029 s each on 32 vCPUs (AMD EPYC, Intel Xeon)."]}